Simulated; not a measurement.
{"title": "Ru dissolved in tetragonal Mo₂N", "series": ["Guests in tetragonal Mo₂N, between the sites", "Guests in tetragonal Mo₂N, on the Mo site", "Guests in tetragonal Mo₂N, on the N site", "Ru in conducting nitrides, between the sites", "Ru in conducting nitrides, on a metal's site", "Ru in conducting nitrides, on a non-metal's site"], "method": "Plane-wave PAW DFT in our DFT code, in a neutral periodic cell of the ideal crystal, of fixed size, at 0 K, with no zero-point energy or spin–orbit coupling. The learned potential PET-OMat-S 1.0 proposed starting structures, and gives none of the values. r²SCAN relaxed them with quicker settings: a 2×2×2 k-mesh, a smearing of 0.2 eV, coarser grids, larger cores for a host's late metals, and plane waves that fade out around 390 eV. r²SCAN's energies are single points at those structures, on a 6×6×6 mesh (interpolated from a coarser one) with that cutoff at 510 eV and a search for lower electronic and magnetic states, and are extrapolated from a smearing of 0.1 eV to none. PBEsol, RPBE and optB86b-vdW gave single points on the coarse mesh, with spin only where r²SCAN has moments and with those structures stretched to each one's own lattice, and take r²SCAN's correction for the mesh.", "definitions": "A solution energy is that of putting one guest atom in the crystal, and is positive where that costs energy. The guest comes from hexagonal close-packed Ru. A removed host atom joins its own pure element (body-centred cubic Mo; N₂ gas), so energies for different sites aren't for one equilibrium. A relaxation volume is by how much the defect would swell the crystal at a fixed shape (which the bulk modulus also assumes), from the cell's pressure. The strain energy is roughly what that swelling would take off the solution energy, and hasn't been taken off.", "known_errors": "These solution energies haven't been checked against measurements. In tests, a final mesh 1.6 times as dense moved 9 solution energies by 0.03 eV on average (0.9% of their size, and 0.06 eV at most). Cells of twice the size moved 15 solution energies by 0.05 eV on average (1.4% of their size, and 0.19 eV at most). VASP in our DFT code's place moved 9 solution energies by 0.01 eV on average (0.3% of their size, and 0.03 eV at most).", "doubts": ["Some of these results are doubtful; see the notes after them."], "host": {"name": "tetragonal Mo₂N", "structure": "β-Mo₂N type, which is rock salt with ordered vacancies on half the nitrogen sites", "space_group": "I4_1/amd (141)", "r²SCAN lattice constants, Å": [4.254, 4.254, 7.929], "r²SCAN bulk modulus, GPa": 318, "supercell": "96 sites, at least 11.63 Å from their images", "formation energy, eV per atom": {"r²SCAN": -0.32, "PBEsol": -0.41, "RPBE": -0.14, "optB86b-vdW": -0.39}, "r²SCAN mean Bader charges, e": {"Mo": 0.79, "N": -1.57}}, "sites": {"on the Mo site": {"solution energy, eV": {"against pure Mo": {"r²SCAN": 0.56, "PBEsol": 0.81, "RPBE": 0.61, "optB86b-vdW": 0.72}}, "agreement": "r²SCAN, PBEsol, RPBE and optB86b-vdW put it from 0.56 to 0.81 eV, a spread of 45% of r²SCAN's value.", "in r²SCAN": {"guest's nearest atoms' distances, Å": {"N": [2.08, 2.08, 2.08]}, "guest's Bader charge, e": 0.12, "guest's Bader volume, Å³": 15.1, "guest's moment, μB": 0.0, "relaxation volume, Å³": -0.3, "those distances in the perfect crystal, Å": {"N": [2.09, 2.13, 2.13]}, "guest's distance from the site, Å": 0.2, "largest move of a host atom, Å": 0.22, "strain energy of the fixed cell, eV": 0.0, "atoms around the guest (x y z from it, Å)": "N -0.01 0.00 2.08; N -0.01 -2.06 0.30; N -0.01 2.06 0.30; Mo 2.19 0.00 -1.67; Mo -2.21 0.00 -1.67; Mo -0.01 2.19 -1.79; Mo -0.01 -2.19 -1.79; Mo 2.04 -0.01 2.29; Mo 2.09 2.20 0.49; Mo 2.09 -2.20 0.49; Mo -2.06 -0.01 2.29; Mo -2.11 2.21 0.49; Mo -2.11 -2.21 0.50; Mo -0.01 -2.16 2.39; Mo -0.01 2.15 2.40; N 2.11 -2.12 -1.59; N 2.11 2.12 -1.59; N -2.13 2.11 -1.59; N -2.13 -2.12 -1.59; Mo -0.01 -0.02 -3.45"}}, "on the N site": {"solution energy, eV": {"against pure N": {"r²SCAN": 6.13, "PBEsol": 6.64, "RPBE": 5.36, "optB86b-vdW": 6.34}}, "agreement": "r²SCAN, PBEsol, RPBE and optB86b-vdW put it from 5.36 to 6.64 eV, a spread of 21% of r²SCAN's value.", "in r²SCAN": {"guest's nearest atoms' distances, Å": {"N": [2.15], "Mo": [2.25, 2.31, 2.31, 2.68, 2.69, 2.77]}, "guest's Bader charge, e": -0.62, "guest's Bader volume, Å³": 15.2, "guest's moment, μB": 0.0, "relaxation volume, Å³": 16.0, "those distances in the perfect crystal, Å": {"Mo": [2.09, 2.09, 2.13, 2.13, 2.13, 2.13]}, "guest's distance from the site, Å": 1.03, "largest move of a host atom, Å": 0.86, "strain energy of the fixed cell, eV": 0.22, "atoms around the guest (x y z from it, Å)": "N -0.43 1.31 1.65; Mo -1.04 1.66 -1.11; Mo -0.69 -0.91 2.01; Mo 1.96 -1.04 -0.65; Mo 1.69 1.41 1.53; Mo -0.49 -0.88 -2.50; Mo -2.61 -0.83 -0.42; Mo -0.47 -2.85 -0.51; Mo 1.56 1.29 -2.30; Mo -2.55 1.30 1.39; N 1.60 -0.82 -2.66; N -0.50 -2.93 1.58"}}, "added, as an interstitial": {"solution energy, eV": {"r²SCAN": 5.04, "PBEsol": 5.17, "RPBE": 4.76, "optB86b-vdW": 4.92}, "agreement": "r²SCAN, PBEsol, RPBE and optB86b-vdW put it from 4.76 to 5.17 eV, a spread of 8% of r²SCAN's value.", "in r²SCAN": {"form": "The guest lies off the sites, 1.82 Å from the nearest.", "guest's nearest atoms' distances, Å": {"Mo": [2.32, 2.32, 2.33, 2.33, 2.66, 2.66], "N": [2.43, 2.78, 2.78]}, "guest's Bader charge, e": -0.62, "guest's Bader volume, Å³": 14.9, "guest's moment, μB": 0.0, "relaxation volume, Å³": 19.3, "atoms around the guest (x y z from it, Å)": "Mo -0.42 -2.28 0.03; Mo 2.28 0.42 -0.03; Mo -0.39 0.58 -2.22; Mo -0.58 0.39 2.22; N 1.72 -1.71 0.00; Mo -2.64 0.33 0.12; Mo -0.33 2.64 -0.12; N -0.37 -1.76 2.12; N 1.76 0.37 -2.12; N -2.44 -1.81 -0.10; N 1.81 2.44 0.10; N -2.45 0.34 -1.99; N -0.34 2.46 1.99; Mo 1.82 -1.77 -2.07; Mo 1.77 -1.82 2.07; N -2.42 2.42 0.00", "strain energy of the fixed cell, eV": 0.32}}}, "notes_on_the_results": {"doubts": ["With the quicker settings the perfect supercell distorts by itself, and gains 0.18 eV. Its defects may distort it differently, so their energies are uncertain by about that much.", "In r²SCAN this ideal crystal would gain by forming vacancies at any chemical potentials, so a real one probably differs from it, and nothing is given for an equilibrium.", "In r²SCAN the guest and a vacancy on the Mo sites still repel by 0.40 eV when 4.98 Å apart. If that comes from the cell's size, that site's solution, binding and activation energies are off by up to as much.", "With the quicker settings r²SCAN also found a structure 0.67 eV under the lowest interstitial, in which the defect has come apart or disordered the host. It isn't counted."]}, "run_times": ["r²SCAN relaxation of the perfect supercell, in our DFT code (96 atoms): 57 s on 16 vCPUs (AMD EPYC).", "r²SCAN single points at the full cutoff, on the fine mesh with a search for lower electronic states, and on the coarse mesh, in our DFT code, 6 runs (96 to 97 atoms): 766 to 2,186 s each on 16 vCPUs (AMD EPYC, Intel Xeon).", "single points in PBEsol, RPBE, optB86b-vdW, in our DFT code, 4 runs (96 to 97 atoms): 130 to 461 s each on 8 vCPUs (AMD EPYC).", "relaxations of a reference crystal or molecule in each functional, in our DFT code, 8 runs (1 to 6 atoms): 6 to 93 s each on 8 vCPUs (AMD EPYC).", "a search for single sites' forms with the learned potential PET-OMat-S 1.0, which only proposes structures, 2 runs (96 atoms): 92 to 98 s each on 4 vCPUs (AMD EPYC).", "r²SCAN relaxations of one site, in our DFT code, 2 runs (96 atoms): 229 to 380 s each on 8 vCPUs (AMD EPYC).", "a search for forms and paths with the learned potential PET-OMat-S 1.0, which only proposes structures (97 atoms): 1,016 s on 8 vCPUs (Intel Xeon).", "a stretch of the search for the lowest path, which is many r²SCAN relaxations and elastic bands, in our DFT code, 3 runs (97 atoms): 1,034 to 3,258 s each on 16 vCPUs (AMD EPYC).", "single points in HSE06, in our DFT code (97 atoms): 40 s on one H200."]}